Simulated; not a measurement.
{"formula": "BaThF6", "space_group": "P-1", "property": "orbital make-up of the electronic states", "method": {"name": "r²SCAN, with Löwdin's projections of the states", "program": "our DFT code", "known_error": "In our tests on 61 crystals, our DFT code and VASP agreed within 0.05 eV on a centre and 1 point on a share nine times in ten, but another choice of orbitals often changes a share by 10 to 60% of itself, and typically moves a centre by 0.1 eV, or by 0.3 for an early metal's d and 0.7 for a metal's p."}, "notes": ["Our DFT code projects the states on free atoms' orbitals, made orthogonal by Löwdin's method, and our own script averages over energy, so counts and shares are approximate.", "A shell's centre is the mean energy of the middle 80% of its filled states, over all its element's atoms, and its marks are the means around their 10% and 90% points. Its count includes its share of the bonds, so a formally empty shell has one too.", "What a shell has below the lowest energy that is counted, as in the 2s bands of N, O and F, is left out, so its count can be short.", "Energies are from the valence-band top, and states are counted down to −12 eV, or −17 for Ba 5p. A shell may have gaps between its marks, so its centre is a mean and needn't be a level. Weight in a distant band can pull a mark far out, and the centre too.", "The shares of the highest filled and the lowest empty state are means over any states that are degenerate with them. Those within 0.3 eV can differ, since a flatter band nearby can outweigh that state.", "In reality the 5f states of Th are much changed by spin–orbit coupling and by correlation, which are left out, so their figures are only a rough guide.", "The rest of the states lies in shells that aren't named, such as most elements' outer s, or in no orbital, as between the atoms. Most metals' empty p shells aren't projected on, so their neighbours' counts and shares take in part of that weight.", "The empty d shell of Ba is projected on for the shares, and not for the counts.", "The d shells of Ba and Th are wide enough to take in part of the neighbours' states, so their weight in the filled states can be too high.", "The f shell of Th is empty in the free atom, so its count is mixed in from other states, and its weight in the filled states depends much on the projection.", "r²SCAN puts the empty f levels of Th too low, so their share of the lowest empty states can be too high.", "These states are calculated without spin–orbit coupling, which would split Ba 5p, Th 5f and Th 6d.", "The remaining notes are on the crystal's structure and ground state.", "The gap of a halide in r²SCAN is typically 25 to 35% too narrow, by our tests.", "With spin–orbit coupling a gap in r²SCAN is usually too narrow, so it needn't be nearer the real one than the gap without."], "structure": {"cell": {"a": 7.614, "b": 8.695, "c": 8.922, "alpha": 100.33, "beta": 96.49, "gamma": 113.92}, "sites": [["Ba", "2i", 0.2053, 0.2389, 0.4527], ["Ba", "2i", 0.2167, 0.6981, 0.2404], ["Th", "2i", 0.2519, 0.2207, 0.9206], ["Th", "2i", 0.3174, 0.728, 0.7255], ["F", "1a", 0, 0, 0], ["F", "1e", 0.5, 0.5, 0], ["F", "2i", 0.0047, 0.0922, 0.7012], ["F", "2i", 0.0194, 0.3997, 0.3084], ["F", "2i", 0.0715, 0.3622, 0.9966], ["F", "2i", 0.1737, 0.8003, 0.524], ["F", "2i", 0.211, 0.4359, 0.7359], ["F", "2i", 0.2494, 0.9485, 0.8461], ["F", "2i", 0.3627, 0.2858, 0.1946], ["F", "2i", 0.3853, 0.5989, 0.5051], ["F", "2i", 0.409, 0.2335, 0.7142], ["F", "2i", 0.4162, 0.7703, 0.9956], ["F", "2i", 0.4197, 0.0477, 0.3134]], "relaxed_in": "r²SCAN", "starting_structure": "a guess, made by putting other elements into another crystal's structure, and relaxing or resizing it with learned potentials"}, "values": {"filled_shells": {"Ba 5p": {"electrons_per_atom": 5.9, "centre_eV": -8.25, "lower_mark_eV": -8.4, "upper_mark_eV": -7.1}, "Th 6d": {"electrons_per_atom": 1.1, "centre_eV": -2.26, "lower_mark_eV": -2.9, "upper_mark_eV": -1.2}, "Th 5f": {"electrons_per_atom": 0.5, "centre_eV": -1.36, "lower_mark_eV": -2.3, "upper_mark_eV": -0.5}, "F 2p": {"electrons_per_atom": 5.6, "centre_eV": -1.18, "lower_mark_eV": -2.5, "upper_mark_eV": -0.3}}, "shares_within_0.3_eV_of_the_valence_band_top_percent": {"F 2p": 95, "Th 5f": 1, "the rest": 3}, "shares_within_0.3_eV_of_the_conduction_band_bottom_percent": {"Th 5f": 94, "Th 6d": 3, "F 2p": 2, "Ba 5d": 1, "the rest": 1}, "shares_of_the_highest_filled_state_percent": {"F 2p": 95, "the rest": 4}, "shares_of_the_lowest_empty_state_percent": {"Th 5f": 94, "Th 6d": 2, "F 2p": 1, "the rest": 3}}, "ground_state": {"method": "r²SCAN", "program": "our DFT code", "energy_above_hull_meV_per_atom": 0, "magnetic_order": "none"}, "notes_on_the_results": {"notes": ["The highest energy at which Ba 5p holds most of the states is −8.06 eV, and the next band begins 4.85 eV above that."]}, "run_times": {"this_property": ["Our DFT code, r²SCAN single point with density of states, 2 runs (32 atoms, 48 k-points, 448-point k-mesh for the density of states): 2.7 to 3.0 min each on 16 vCPUs (Intel Xeon).", "Of these, the runs added for the analysis of the shells (methods run: r²SCAN) used 43 vCPU-minutes.", "Of these, the runs added for the analysis of the band edges (methods run: r²SCAN) used 48 vCPU-minutes.", "A calculation may also rest on runs that weren't added for it."]}}